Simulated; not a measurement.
{"formula": "Sr5Rh19P12", "space_group": "P-62m", "property": "plasma frequency and Fermi velocity", "method": {"name": "r²SCAN", "program": "The DFT code and BoltzTraP2 26.3.1", "known_error": "In our tests on 28 metals, its plasma frequencies missed the measured ones by 13% in the median and were mostly too high, most of all in the magnets Fe and FeSn, at 1.7 and 2.6 times the measured."}, "notes": ["BoltzTraP2 interpolated the bands from 120 irreducible k-points. The sums over the Fermi surface are at 300 K, without spin–orbit coupling. The plasma frequency is Drude's, unscreened. All electrons are taken to have one mean free path λ, which isn't calculated. Correlations that make electrons heavier are left out."], "structure": {"cell": {"a": 12.746, "c": 3.96}, "sites": [["Sr", "2c", "1/3", "2/3", 0], ["Sr", "3g", 0.184, 0, 0.5], ["Rh", "1a", 0, 0, 0], ["Rh", "3f", 0.547, 0, 0], ["Rh", "3g", 0.713, 0, 0.5], ["Rh", "6j", 0.181, 0.8022, 0], ["Rh", "6k", 0.1273, 0.4881, 0.5], ["P", "3f", 0.3702, 0, 0], ["P", "3f", 0.8149, 0, 0], ["P", "6k", 0.1672, 0.6878, 0.5]], "relaxed_in": "r²SCAN", "starting_structure": "a guess, made by putting other elements into another crystal's structure, and relaxing or resizing it with learned potentials"}, "values": {"plasma_frequency_eV": 1.44, "rms_fermi_velocity_1e5_m_per_s": 1.37, "resistivity_times_mean_free_path_1e-16_ohm_m2": 38.8, "lowest_plasma_frequency_eV": 1.01, "highest_plasma_frequency_eV": 2.05, "resistivity_times_mean_free_path_along_best_axis_1e-16_ohm_m2": 20.3, "resistivity_times_mean_free_path_along_worst_axis_1e-16_ohm_m2": 71.5}, "ground_state": {"method": "r²SCAN", "program": "dft", "energy_above_hull_meV_per_atom": 14, "magnetic_order": "none"}, "notes_on_the_results": {"notes": ["The plasma frequency is 1.01 eV in the ab plane and 2.05 along c, with a root mean square of 1.44. On their own k-mesh, these sums have 0.66 states per eV and atom at the Fermi level.", "The resistivity times λ is 71.5 × 10⁻¹⁶ Ω m² in the ab plane and 20.3 along c, with a harmonic mean of 38.8."]}, "run_times": {"this_property": ["r²SCAN single point with band energies, 5 runs (36 atoms, 90 k-points): from 60 s (bands at 28 k-points) to 7.5 min (bands at 320 k-points) on 16 vCPUs (Intel Xeon), summing to 17 min.", "BoltzTraP2, band interpolation and Boltzmann transport, 3 runs (36 atoms, 15 bands): from 3 s (28 irreducible k-points) to 3 s (120 irreducible k-points) on 4 vCPUs (AMD EPYC), summing to 9 s.", "Together these used 4.6 vCPU-hours."]}}